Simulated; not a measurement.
{"property": "segregation of a dopant, solute or vacancy to a planar fault", "host": "Ru", "host_structure": "hcp", "fault": "top of the slip by 1/3[-1 2 -1 0] on (1 0 -1 0)", "guest": "Se on a site of Ru", "series": ["Guests on sites of Ru at the top of the slip by 1/3[-1 2 -1 0] on (1 0 -1 0) in hcp Ru"], "definition": "A segregation energy is that of the cell with the guest at a site, less that with it at the reference, 10.2 Å from the fault's middle. A negative one means that the fault binds the guest. The crystal has slipped by 0.40 of the vector, where its energy is highest, so a negative one lowers the barrier to slip.", "method": "r²SCAN, with plane waves and PAW, in a fixed periodic cell of 144 sites, in which the faults lie 21 Å apart and the guest 10.1 Å from its images. The learned potential PET-MAD, which knows no charge, relaxed 15 starts, with the guest or its neighbours pushed off each site. r²SCAN relaxed every atom, from each ideal site, keeping each start's symmetry, with each atomic plane's centre held sideways. The plane waves faded out smoothly about a cutoff of 450 eV, with Gaussian smearing of 0.2 eV, and energies are taken to zero width. It was relaxed on 4×4×1 k-points, and its energy is on 6×6×2. The DFT code's search for lower electronic states ran on each final structure, on the coarser mesh, and included magnetic ones. PBEsol and RPBE repeated the main sites as single points on r²SCAN's structures, at 360 and 360 eV. The structures were scaled by 0.996 for PBEsol and 1.011 for RPBE, which brings the pure host to that functional's own volume. There is no spin–orbit coupling, and no vibration or temperature. Neighbours are listed out to 3.22 Å, or to 1.22 times the nearest one's distance if that is more.", "known_errors": "These segregation energies haven't been checked against measurements. Wider or longer cells, or denser k-meshes, moved the energies of ten substitutional solutes in nonmagnetic elemental metals by 0.005 eV (5%) on average, and at most by 0.02. Larger cells weren't tried in compounds. A search with three times the starts and no symmetry changed one of 13 cases drawn at random, none of them an interstitial, by over 0.01 eV. That was Ni in TiN, by 0.06, which can leave its site in several directions. A metal's expansion is an estimate, corrected by the finer mesh's stress and a guessed stiffness, and can differ by 0.05 Å from its relaxed structure's.", "segregation_energy_on_the_site_nearest_the_fault's_middle_eV": {"r2SCAN": -1.003, "PBEsol": -0.979, "RPBE": -0.932}, "agreement": "The methods agree on the sign. They span 0.071, or 7% of their mean size.", "sites": [{"height_ang": -0.83, "segregation_energy_eV": {"r2SCAN": -1.003, "PBEsol": -0.979, "RPBE": -0.932}, "r2SCAN": {"without_the_guest": {"neighbours_ang": "1 Ru at 2.570, 4 Ru at 2.678, 2 Ru at 2.704, 2 Ru at 2.724, 2 Ru at 2.911, 2 Ru at 3.152", "bader_charge_e": 0.0}, "neighbours_ang": "1 Ru at 2.536, 2 Ru at 2.640, 2 Ru at 2.662, 1 Ru at 2.707, 1 Ru at 2.715, 1 Ru at 2.768, 1 Ru at 2.828, 2 Ru at 3.076", "move_off_the_site_ang": 0.1, "bader_charge_e": -0.32, "segregation_on_the_coarser_mesh_eV": -1.033}}, {"height_ang": -1.73, "segregation_energy_eV": {"r2SCAN": -0.966, "PBEsol": -0.947, "RPBE": -0.884}, "r2SCAN": {"without_the_guest": {"neighbours_ang": "1 Ru at 2.570, 2 Ru at 2.589, 2 Ru at 2.639, 4 Ru at 2.678, 2 Ru at 2.704", "bader_charge_e": 0.0}, "neighbours_ang": "1 Ru at 2.520, 2 Ru at 2.588, 1 Ru at 2.649, 1 Ru at 2.716, 1 Ru at 2.723, 2 Ru at 2.741, 1 Ru at 2.760, 2 Ru at 2.829", "move_off_the_site_ang": 0.02, "bader_charge_e": -0.37, "segregation_on_the_coarser_mesh_eV": -1.011}}, {"height_ang": -3.2, "segregation_energy_eV": {"r2SCAN": -0.182}, "r2SCAN": {"without_the_guest": {"neighbours_ang": "2 Ru at 2.589, 4 Ru at 2.647, 2 Ru at 2.704, 4 Ru at 2.725", "bader_charge_e": 0.01}, "neighbours_ang": "2 Ru at 2.596, 4 Ru at 2.678, 2 Ru at 2.705, 1 Ru at 2.767, 1 Ru at 2.772, 1 Ru at 2.853, 1 Ru at 2.861", "move_off_the_site_ang": 0.07, "bader_charge_e": -0.33, "segregation_on_the_coarser_mesh_eV": -0.219}}, {"height_ang": -8.68, "segregation_energy_eV": {"r2SCAN": -0.015}, "r2SCAN": {"without_the_guest": {"neighbours_ang": "6 Ru at 2.642, 2 Ru at 2.696, 4 Ru at 2.704", "bader_charge_e": 0.0}, "neighbours_ang": "4 Ru at 2.670, 2 Ru at 2.688, 2 Ru at 2.732, 3 Ru at 2.759, 1 Ru at 2.764", "move_off_the_site_ang": 0.01, "bader_charge_e": -0.34, "segregation_on_the_coarser_mesh_eV": -0.016}}, {"height_ang": 10.25, "role": "the reference", "stands_at_eV": 0.0, "r2SCAN": {"without_the_guest": {"neighbours_ang": "6 Ru at 2.642, 6 Ru at 2.705", "bader_charge_e": 0.0}, "neighbours_ang": "4 Ru at 2.672, 2 Ru at 2.680, 2 Ru at 2.746, 2 Ru at 2.760, 2 Ru at 2.765", "move_off_the_site_ang": 0.01, "bader_charge_e": -0.34}}], "relaxation_volume_at_the_reference_from_the_cell's_pressure_r2SCAN_ang3": 2.7, "clean_fault_r2SCAN": {"energy_mJ_per_m2": 1213, "expansion_along_the_normal_ang": 0.19, "volume_for_each_site_ang3": 13.62}, "perfect_crystal_r2SCAN": {"space_group": "P6_3/mmc (194)", "unstrained_cell_to_which_the_indices_refer": {"a_ang": 2.704, "b_ang": 2.704, "c_ang": 4.263, "alpha": 90.0, "beta": 90.0, "gamma": 120.0}, "bulk_modulus_at_fixed_shape_and_sites_GPa": 338}, "structures_r2SCAN": {"about": "The atoms are those nearest the guest, in Å from it, with z along the fault's normal.", "cell_ang": [[5.409, -8.525, 0.0], [5.409, 8.525, 0.0], [0.27, 0.0, 21.272]], "at_a_height_of_-0.83_ang": ["Se 0.000 0.000 0.000", "Ru 0.229 0.000 2.526", "Ru 1.329 2.141 -0.788", "Ru 1.329 -2.141 -0.788", "Ru -1.371 2.142 -0.785", "Ru -1.371 -2.142 -0.785", "Ru 1.353 0.000 -2.344", "Ru -1.399 0.000 -2.327", "Ru 2.764 0.000 0.137", "Ru -2.825 0.000 0.113", "Ru -1.134 2.246 1.769", "Ru -1.134 -2.246 1.769", "Ru 1.626 2.195 1.776", "Ru 1.626 -2.195 1.776", "Ru -2.434 0.000 2.643", "Ru -0.023 2.127 -3.063", "Ru -0.023 -2.127 -3.063", "Ru 2.953 0.000 2.659", "Ru -0.025 4.266 0.103", "Ru -0.026 -4.266 0.103", "Ru 2.688 2.138 -3.074", "Ru 2.688 -2.138 -3.074", "Ru 4.031 -2.136 -0.799", "Ru 0.247 2.133 4.104", "Ru 4.031 2.136 -0.799", "Ru 0.247 -2.133 4.104", "Ru -2.732 -2.137 -3.073", "Ru -2.732 2.137 -3.073", "Ru 4.037 0.000 -2.284", "Ru -0.024 0.000 -4.644"], "at_the_reference": ["Se 0.000 0.000 0.000", "Ru -1.364 -2.155 0.796", "Ru -1.364 2.155 0.796", "Ru 1.367 -2.155 0.796", "Ru 1.367 2.155 0.796", "Ru 0.002 -2.169 -1.574", "Ru 0.002 2.169 -1.574", "Ru -1.382 0.000 -2.371", "Ru 1.386 0.000 -2.373", "Ru -2.758 0.000 -0.001", "Ru 2.762 0.000 -0.002", "Ru 1.372 0.000 2.401", "Ru -1.369 0.000 2.402", "Ru -2.704 -2.140 -1.555", "Ru -2.704 2.140 -1.555", "Ru 2.707 -2.140 -1.555", "Ru 2.707 2.140 -1.555", "Ru 0.002 -2.131 3.134", "Ru 0.002 2.131 3.134", "Ru 0.002 4.249 0.013", "Ru 0.002 -4.249 0.013", "Ru -1.352 -2.140 -3.896", "Ru -1.352 2.140 -3.896", "Ru 1.355 -2.140 -3.896", "Ru 1.355 2.140 -3.896", "Ru -2.707 -2.136 3.142", "Ru -2.707 2.136 3.142", "Ru 2.710 -2.137 3.142", "Ru 2.710 2.137 3.142", "Ru 0.001 0.000 -4.672"]}, "run_times": ["r²SCAN relaxation of the perfect crystal, in the DFT code (2 atoms): 19 s on 8 vCPUs (AMD EPYC).", "r²SCAN single points of the perfect crystal, in the DFT code (18 atoms): 277 s on 8 vCPUs (AMD EPYC).", "r²SCAN relaxations and single points along a slip, in the DFT code (18 atoms): 1,127 s on 16 vCPUs (AMD EPYC).", "a search of a guest's sites and forms on the learned potential PET-MAD (144 atoms): 54 s on 16 vCPUs (Intel Xeon).", "r²SCAN runs of the wide cell without a guest, in the DFT code, 2 runs (144 atoms): 200 to 1,258 s each on 16 vCPUs (AMD EPYC, Intel Xeon).", "r²SCAN relaxation and single point of a guest at one site, in the DFT code, 5 runs (144 atoms): 3,540 to 9,471 s each on 16 vCPUs (AMD EPYC, Intel Xeon).", "PBEsol search for the perfect crystal's volume, in the DFT code (2 atoms): 7 s on 8 vCPUs (AMD EPYC).", "PBEsol single points on r²SCAN's structures, in the DFT code, 3 runs (144 atoms): 867 to 1,110 s each on 16 vCPUs (AMD EPYC).", "RPBE search for the perfect crystal's volume, in the DFT code (2 atoms): 9 s on 8 vCPUs (AMD EPYC).", "RPBE single points on r²SCAN's structures, in the DFT code, 3 runs (144 atoms): 944 to 1,165 s each on 16 vCPUs (AMD EPYC)."]}